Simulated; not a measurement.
{"property": "local vibrational modes of a defect", "host": "β-Ga₂O₃", "formula": "Ga2O3", "defect": "Be on a site of Ga paired with a vacancy of O", "symbol": "Be_Ga–v_O", "charge": "+1", "space_group_of_the_host": "C2/m", "series": ["Local modes of Be on a site of Ga paired with another defect, in β-Ga₂O₃", "Local modes of Be_Ga–v_O in β-Ga₂O₃, by charge", "Local modes of Be_Ga–v_O(+1) across hosts"], "method": "Every value is calculated by DFT, and not measured, in the plane-wave PAW program VASP 6.6.1, and is in the meta-GGA r²SCAN unless it's under another method's name. The cell has 80 sites, on the lattice of r²SCAN in our DFT code, with one mean-value k-point, a cutoff of 500 eV and the PAW files Be, Ga_d_GW and O_GW_new. Its charge has a uniform background, and its forces no correction for that. Each run began with a rough one in PBEsol, from neutral atoms, whose mismatch in charge can set off a BRMIX warning there. The form and spin that it starts from were the lowest at this charge in HSE06, in a search of many sites, shapes and spins in our DFT code, on an earlier build, in which this charge is stable for some Fermi levels. That leaves out states whose carrier spreads into the host's bands. Such a search misses a lower form in about 4% of cases. r²SCAN relaxed that start, and moved the light atom (Be#1) by ±0.02 Å along three axes. The other force constants began as the perfect supercell's in r²SCAN, with guessed springs for new bonds. Those that a local mode needs were then calculated, by further moves along it, until at least 95% of it lay along calculated moves. That analysis is by our own code. To compare methods, the screened hybrid HSE06 and the GGAs PBEsol and RPBE were each set to relax the defect in that cell, and to move it there along the highest of those modes, up to three (only the highest of a degenerate set), allowing for a small change in their shape. All keep that one lattice. Each method's own would change its values. There is no dispersion term, spin–orbit coupling, temperature or zero-point expansion of the lattice.", "lab_check": "For modes of heavier atoms, r²SCAN passed a check against 45 measured lines in semiconductors, with none in an oxide. It found no mode for one. Its harmonic values of the rest were 2.0% off on average and 9% at worst, and its changes between defects in one host were 8% off, with the right sign in 269 of the 270 that were over 3%. HSE06 was about 2% off, and PBEsol and RPBE 3 to 4% too low. Over both H and heavier atoms, 45 isotope shifts were 4.6% off. Most of the measured lines were read in abstracts, reviews and tables, and no mode in a gap of the host's bands was among them.", "known_error": "In 95 defects in oxides, nitrides and other crystals with wide gaps, a cell of about twice this size changed local modes by 0.5% on average and 2.6% at most, but for one that relaxed otherwise. A 2×2×2 k-mesh changed those of about 120 defects by 0.2% on average and 3% at most. Harder PAW files at 950 eV changed 115 defects' modes by 0.5% on average and 7% at most. Moving every atom changed three defects' by at most 0.2%. A mode near a band's edge can count as local in one cell and not in another, and one can be missed if it's weakly localised, above all in a gap, or if it lies mostly on a displaced neighbour. Under 1,000 cm⁻¹ HSE06's values, which come from its forces, are now and then rough. ", "definitions": "A local mode here lies outside the perfect crystal's phonon bands (over 1% above their top, or in a gap and 2.5% clear of them), and has at least 30% of its kinetic energy on the light atoms and their neighbours. The defect's other atoms may have modes of their own, which are given apart, and only where they were calculated and lie over 2% above the bands. The point group is that of the atoms within about 3 Å of the defect, to 0.05 Å. Modes that it makes degenerate are given as one, at their mean, since the cell's shape and its k-points can split them, and can lower the point group too. Wavenumbers are harmonic unless they're called anharmonic, and are for each element's commonest isotope. Whether a mode shows in infrared absorption or Raman scattering isn't calculated. A light atom's force constants and own wavenumbers are with every other atom held, along its three principal axes, and aren't lines of a spectrum. Its quartiles are those of the wavenumbers among which its kinetic energy along that axis is shared once all atoms move. Inside the host's bands these are rough, since they rest mostly on the perfect crystal's force constants, and are no sharp lines. A small v is a vacancy.", "structure_in_r²SCAN": {"shape": "One Be lies 0.63 Å from a 4-fold site of Ga, with 3 O at 1.56 to 1.58 Å. A 3-fold site of O is empty, 2.47 Å from the Be.", "point_group": "Cs", "atoms_Å": {"Be#1": "0.000 0.000 0.000", "O#2": "0.735 -1.337 -0.328", "O#3": "0.734 1.338 -0.323", "O#4": "-1.411 0.006 0.721"}, "largest_force_left_eV/Å": 0.004}, "electrons_in_r²SCAN": {"net_spin_μB": 0, "least_gap_within_one_spin_at_the_k_point_eV": 3.71, "energies_of_other_net_spins_above_it_unrelaxed_eV": {"2 μB": 3.72}}, "top_of_the_host's_phonon_bands_in_r²SCAN": "809 cm⁻¹, from the force constants of a perfect cell of 170 sites. Those lack the long-range field of the longest longitudinal optical waves, which may lie higher, or in a gap. Without that field a gap among the optical bands can also close, and a mode in it then isn't listed.", "local_modes": [{"r²SCAN_wavenumber_cm⁻¹": 933, "degeneracy": 1, "lies": "15% above the host's phonon bands", "shares_of_its_kinetic_energy": {"Be#1": 0.68, "O#3": 0.14, "O#2": 0.13}, "moves_for_a_longest_of_1": {"Be#1": "-0.02 -1.00 0.00", "O#2": "-0.06 0.32 0.07", "O#3": "0.07 0.32 -0.07", "O#4": "0.00 0.06 0.00"}, "changes_of_bonds_with_those_moves": {"Be#1–O#3": 1.19, "Be#1–O#2": -1.17}, "by_method_cm⁻¹": {"r²SCAN": 933, "HSE06": 942, "PBEsol": 929, "RPBE": 953}, "methods'_range_as_%_of_their_mean": 2.5}, {"r²SCAN_wavenumber_cm⁻¹": 903, "degeneracy": 1, "lies": "12% above the host's phonon bands", "shares_of_its_kinetic_energy": {"Be#1": 0.65, "O#4": 0.12, "O#2": 0.07, "O#3": 0.06}, "moves_for_a_longest_of_1": {"Be#1": "0.92 -0.02 -0.40", "O#2": "-0.13 0.19 0.06", "O#3": "-0.13 -0.18 0.05", "O#4": "-0.29 0.00 0.14"}, "changes_of_bonds_with_those_moves": {"Be#1–O#3": -0.72, "Be#1–O#2": -0.77, "Be#1–O#4": 1.32}, "by_method_cm⁻¹": {"r²SCAN": 903, "HSE06": 912, "PBEsol": 901, "RPBE": 932}, "methods'_range_as_%_of_their_mean": 3.4}], "light_atoms_in_r²SCAN": [{"atom": "Be#1", "neighbours_Å": {"O#3": 1.56, "O#2": 1.56, "O#4": 1.584}, "principal_axes": [{"axis": "-0.01 1.00 0.00", "force_constant_eV/Å²": 22.2, "own_wavenumber_cm⁻¹": 818, "quartiles_cm⁻¹": [560, 930, 930]}, {"axis": "0.92 0.01 -0.40", "force_constant_eV/Å²": 20.7, "own_wavenumber_cm⁻¹": 789, "quartiles_cm⁻¹": [610, 900, 900]}, {"axis": "-0.40 0.00 -0.92", "force_constant_eV/Å²": 7.59, "own_wavenumber_cm⁻¹": 479, "quartiles_cm⁻¹": [390, 510, 540]}]}], "bonds_by_method_Å": {"mean from Be#1 to O#3, O#2 and O#4": {"r²SCAN": 1.568, "HSE06": 1.568, "PBEsol": 1.573, "RPBE": 1.563}}, "host_crystal": {"primitive_cell_Å": ["0.0000 3.0398 0.0000", "-1.3888 0.0000 5.6410", "6.1283 -1.5199 0.0022"], "supercell_matrices": {"80 sites": [[-1, 1, -1], [2, 0, -1], [-3, -1, -1]]}}, "run_times": ["r²SCAN relaxation, force constants and local modes, in VASP, in the small cell (79 atoms): 2,883 s on 16 vCPUs (AMD EPYC).", "HSE06 relaxation and displacements, in VASP, in the small cell (79 atoms): 3,532 s on 32 vCPUs (Intel Xeon).", "PBEsol relaxation and displacements, in VASP, in the small cell (79 atoms): 460 s on 16 vCPUs (Intel Xeon).", "RPBE relaxation and displacements, in VASP, in the small cell (79 atoms): 937 s on 16 vCPUs (AMD EPYC).", "r²SCAN single point at another spin, in VASP, in the small cell (79 atoms): 333 s on 16 vCPUs (AMD EPYC)."]}